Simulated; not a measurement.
{"formula": "Rb4RhSbBr12", "space_group": "P4/mmm", "property": "plasma frequency and Fermi velocity", "method": {"name": "r²SCAN+rVV10", "program": "The DFT code and BoltzTraP2 26.3.1", "known_error": "In our tests on 28 metals, its plasma frequencies missed the measured ones by 13% in the median and were mostly too high, most of all in the magnets Fe and FeSn, at 1.7 and 2.6 times the measured."}, "notes": ["BoltzTraP2 interpolated the bands from 105 irreducible k-points. The sums over the Fermi surface are at 300 K, without spin–orbit coupling. The plasma frequency is Drude's, unscreened. All electrons are taken to have one mean free path λ, which isn't calculated. Correlations that make electrons heavier are left out.", "These are the figures of the magnetic order that is given, and can change much with that order.", "The remaining notes are on the crystal's structure and ground state.", "Without a U, r²SCAN+rVV10 can turn an insulating oxide or halide with moments into a metal.", "r²SCAN+rVV10 can give a metal moments that are too large, or that the real one lacks, and can choose the wrong order."], "structure": {"cell": {"a": 7.373, "c": 10.443}, "sites": [["Rb", "4i", 0, 0.5, 0.2281], ["Rh", "1a", 0, 0, 0], ["Sb", "1d", 0.5, 0.5, 0.5], ["Br", "2g", 0, 0, 0.2395], ["Br", "2h", 0.5, 0.5, 0.2512], ["Br", "4j", 0.2394, 0.2394, 0], ["Br", "4k", 0.2512, 0.2512, 0.5]], "relaxed_in": "r²SCAN+rVV10", "starting_structure": "a guess, made by putting other elements into another crystal's structure, and relaxing or resizing it with learned potentials"}, "values": {"plasma_frequency_eV": 0.65, "rms_fermi_velocity_1e5_m_per_s": 1.65, "resistivity_times_mean_free_path_1e-16_ohm_m2": 210, "lowest_plasma_frequency_eV": 0.5, "highest_plasma_frequency_eV": 0.72, "resistivity_times_mean_free_path_along_best_axis_1e-16_ohm_m2": 168, "resistivity_times_mean_free_path_along_worst_axis_1e-16_ohm_m2": 423, "spin_polarisation_of_current_percent": -24}, "ground_state": {"method": "r²SCAN+rVV10", "program": "dft", "energy_above_hull_meV_per_atom": 0, "magnetic_order": "ferromagnetic", "kind_of_order_is_decided_in_this_method": false}, "notes_on_the_results": {"notes": ["The plasma frequency is 0.72 eV in the ab plane and 0.50 along c, with a root mean square of 0.65.", "The resistivity times λ is 168 × 10⁻¹⁶ Ω m² in the ab plane and 423 along c, with a harmonic mean of 210.", "The mean plasma frequency is 0.40 eV for the majority spin and 0.51 eV for the minority spin, which add in squares. In these sums the two spins have 0.04 and 0.15 states per eV and atom, with root-mean-square velocities of 2.14 and 1.48 × 10⁵ m/s. With one relaxation time, the current's spin polarisation is 24%, in favour of the minority spin.", "The remaining notes are on the crystal's structure and ground state.", "The ground state's Fermi level lies about 0.6 eV below a gap of about 1.1 eV, with 2 holes between them for every 18 atoms."]}, "run_times": {"this_property": ["r²SCAN+rVV10 single point with band energies, 5 runs (18 atoms, 392 k-points, spin-polarised): from 60 s (bands at 24 k-points) to 1.7 min (bands at 320 k-points) on 16 vCPUs (Intel Xeon), summing to 7.4 min.", "BoltzTraP2, band interpolation and Boltzmann transport, 3 runs (18 atoms): from 3 s (10 bands, 24 irreducible k-points) to 3 s (10 bands, 105 irreducible k-points) on 4 vCPUs (Intel Xeon), summing to 9 s.", "Together these used 2.0 vCPU-hours."]}}